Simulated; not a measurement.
{"formula": "Zn(AsF6)F", "space_group": "Imma", "property": "phonon spectrum", "method": {"name": "harmonic phonons by finite displacements in r²SCAN", "program": "The DFT code for the forces and phonopy 4.13 for the interpolation, with our own scripts for the force constants and sums", "known_error": "In our tests of r²SCAN on insulators without moments, the highest optical frequency at Γ, without any longitudinal shift, was typically 1.3% from the measured one (91 crystals) and the entropy at 298 K 1.2% (62), with nine in ten within about 6 and 4%, but one soft polar mode was 30% too low."}, "notes": ["The force constants are from frozen waves at 5 distinct wavevectors, on a superlattice that is at least 13 Å across.", "The LO–TO splitting is from Born charges and ε∞ found by perturbation theory with r²SCAN.", "The optical frequencies at Γ are without the shift of the longitudinal modes.", "The sums over the modes are given whether or not the crystal survives to each temperature, and leave out anharmonicity and thermal expansion.", "An instability between the calculated wavevectors could be missed, as could a weak one to a uniform strain.", "The Debye temperature is that of a Debye spectrum with the same mean frequency, and can lie far from the usual one, which rests on the sound waves.", "The dispersion's lines are in the reciprocal axes of the conventional cell, and run from Γ up to the wave that doubles the primitive cell. A point with * is interpolated, which is least sure for the lowest branches, and can make a real mode imaginary. At ζ = 0 the longitudinal modes have their shift for that direction.", "Wavevectors q are in the reciprocal axes of the conventional cell. After ≡ comes the shortest equivalent one.", "The remaining notes are on the crystal's structure and ground state.", "The gap of a halide in r²SCAN is typically 25 to 35% too narrow, by our tests."], "values": {"has_imaginary_modes": false, "highest_frequency_cm-1": 795, "optical_frequencies_at_gamma_cm-1": [52, 56, 62, 66, 68, 90, 101, 103, 109, 117, 131, 139, 143, 148, 153, 167, 184, 211, 226, 243, 247, 248, 270, 279, 329, 342, 364, 371, 377, 377, 378, 386, 390, 395, 398, 399, 411, 460, 510, 578, 589, 594, 610, 622, 623, 628, 631, 684, 685, 762, 770], "highest_longitudinal_frequency_at_gamma_cm-1": 795, "frequencies_at_zone_boundary_cm-1": {"q = (0, 1/2, 1/2)": [23, 39, 46, 48, 56, 61, 67, 70, 80, 96, 101, 115, 130, 140, 142, 148, 154, 172, 176, 200, 220, 220, 230, 249, 261, 269, 274, 334, 336, 366, 370, 378, 381, 382, 384, 395, 397, 400, 406, 410, 471, 526, 555, 577, 577, 596, 627, 630, 654, 659, 684, 685, 780, 780], "q = (0, 0, 1) ≡ (0, 1, 0)": [26, 44, 55, 59, 61, 62, 69, 72, 78, 83, 108, 111, 142, 148, 153, 154, 168, 177, 194, 214, 219, 219, 227, 235, 267, 271, 272, 337, 338, 366, 366, 376, 379, 382, 384, 386, 397, 398, 401, 408, 499, 521, 529, 582, 591, 600, 608, 608, 677, 684, 687, 699, 761, 772], "q = (1/2, 0, 1/2)": [26, 33, 48, 53, 54, 68, 77, 78, 81, 91, 117, 124, 129, 130, 150, 153, 157, 170, 174, 181, 216, 223, 239, 244, 272, 274, 310, 317, 331, 342, 370, 371, 372, 380, 383, 385, 385, 389, 407, 418, 516, 525, 551, 566, 573, 610, 621, 623, 634, 684, 684, 685, 774, 782], "q = (1/2, 1/2, 0)": [42, 42, 50, 50, 57, 57, 75, 75, 86, 86, 120, 120, 137, 137, 144, 144, 164, 164, 179, 179, 219, 219, 243, 243, 273, 273, 313, 313, 336, 336, 368, 368, 381, 381, 383, 383, 392, 392, 407, 407, 521, 521, 558, 558, 587, 587, 629, 629, 676, 676, 687, 687, 766, 766]}, "dispersion_cm-1": {"(ζ, 0, 0)": {"ζ = 0": [0, 0, 0, 52, 56, 62, 66, 68, 91, 101, 103, 109, 131, 139, 143, 146, 148, 153, 167, 184, 211, 226, 243, 247, 248, 277, 279, 329, 342, 364, 371, 377, 377, 378, 386, 390, 395, 399, 411, 411, 460, 510, 578, 589, 610, 614, 622, 623, 631, 684, 685, 695, 762, 770], "ζ = 1/2*": [32, 41, 47, 53, 55, 61, 63, 84, 86, 86, 120, 128, 130, 135, 141, 152, 170, 170, 172, 174, 216, 222, 240, 246, 273, 273, 311, 316, 331, 342, 368, 368, 371, 379, 385, 388, 389, 395, 405, 410, 515, 525, 553, 574, 577, 602, 616, 622, 676, 681, 684, 693, 766, 767], "ζ = 1": [26, 44, 55, 59, 61, 62, 69, 72, 78, 83, 108, 111, 142, 148, 153, 154, 168, 177, 194, 214, 219, 219, 227, 235, 267, 271, 272, 337, 338, 366, 366, 376, 379, 382, 384, 386, 397, 398, 401, 408, 499, 521, 529, 582, 591, 600, 608, 608, 677, 684, 687, 699, 761, 772]}, "(0, ζ, 0)": {"ζ = 0": [0, 0, 0, 54, 56, 62, 66, 68, 90, 101, 103, 109, 117, 139, 143, 148, 153, 167, 184, 208, 211, 226, 247, 248, 262, 270, 279, 329, 342, 364, 371, 377, 378, 386, 390, 395, 396, 398, 399, 411, 460, 510, 578, 589, 594, 610, 623, 628, 631, 684, 685, 694, 762, 771], "ζ = 1/2*": [32, 36, 47, 52, 55, 61, 65, 73, 77, 96, 110, 112, 112, 148, 156, 158, 161, 175, 176, 210, 215, 223, 236, 241, 268, 268, 275, 333, 340, 365, 374, 374, 379, 385, 385, 392, 396, 398, 399, 410, 473, 518, 562, 583, 586, 596, 620, 621, 660, 684, 686, 696, 762, 771], "ζ = 1": [26, 44, 55, 59, 61, 62, 69, 72, 78, 83, 108, 111, 142, 148, 153, 154, 168, 177, 194, 214, 219, 219, 227, 235, 267, 271, 272, 337, 338, 366, 366, 376, 379, 382, 384, 386, 397, 398, 401, 408, 499, 521, 529, 582, 591, 600, 608, 608, 677, 684, 687, 699, 761, 772]}, "(0, 0, ζ)": {"ζ = 0": [0, 0, 0, 52, 56, 63, 66, 68, 90, 101, 103, 109, 117, 131, 139, 143, 153, 161, 184, 191, 211, 226, 243, 247, 248, 270, 279, 329, 342, 364, 371, 377, 377, 384, 386, 395, 398, 398, 411, 421, 460, 510, 578, 589, 594, 610, 622, 623, 628, 638, 684, 685, 770, 795], "ζ = 1/2*": [34, 42, 44, 49, 58, 63, 63, 63, 85, 95, 95, 112, 121, 147, 155, 159, 163, 164, 175, 187, 216, 223, 234, 239, 265, 271, 272, 331, 340, 366, 370, 374, 380, 381, 392, 394, 396, 399, 405, 415, 473, 515, 568, 573, 584, 599, 615, 616, 658, 665, 684, 685, 775, 785], "ζ = 1": [26, 44, 55, 59, 61, 62, 69, 72, 78, 83, 108, 111, 142, 148, 153, 154, 168, 177, 194, 214, 219, 219, 227, 235, 267, 271, 272, 337, 338, 366, 366, 376, 379, 382, 384, 386, 397, 398, 401, 408, 499, 521, 529, 582, 591, 600, 608, 608, 677, 684, 687, 699, 761, 772]}}, "density_of_states": {"bin_width_cm-1": 40, "percent_of_modes": [3, 12, 6, 9, 6, 5, 7, 1, 4, 16, 4, 0, 2, 2, 6, 4, 3, 5, 0, 4]}, "mean_frequency_cm-1": 325, "mean_frequency_by_element_cm-1": {"Zn": 177, "As": 348, "F": 343}, "debye_temperature_of_the_mean_frequency_K": 624, "widest_gap_cm-1": 62, "branch_groups": [{"branches": 40, "range_cm-1": [0, 421], "kinetic_energy_percent": {"F": 75, "Zn": 14, "As": 11}}, {"branches": 12, "range_cm-1": [460, 699], "kinetic_energy_percent": {"F": 88}}, {"branches": 2, "range_cm-1": [761, 795], "kinetic_energy_percent": {"F": 68, "As": 32}}], "zero_point_energy_meV_per_atom": 60.5, "vibrational_free_energy_meV_per_atom": {"50 K": 60, "100 K": 57, "200 K": 44, "298 K": 22, "600 K": -80, "1000 K": -271}, "vibrational_entropy_J_per_K_mol_atoms": {"50 K": 3.3, "100 K": 8.3, "200 K": 17.1, "298 K": 24.3, "600 K": 39.5, "1000 K": 51.7}, "isochoric_heat_capacity_J_per_K_mol_atoms": {"50 K": 5.0, "100 K": 9.6, "200 K": 16.1, "298 K": 19.6, "600 K": 23.3, "1000 K": 24.3}, "isochoric_specific_heat_at_298_K_J_per_g_K": 0.647, "mean_on_site_force_constant_N_per_m": {"Zn": 188, "As": 826, "F": 181}, "rms_displacement_along_one_axis_at_298_K_Å": {"Zn": 0.121, "As": 0.128, "F": 0.166}, "rms_displacement_along_one_axis_at_0_K_Å": {"Zn": 0.048, "As": 0.044, "F": 0.071}, "rms_displacement_by_axis_at_298_K_Å": {"Zn": {"a": 0.087, "b": 0.122, "c": 0.145}, "As": {"a": 0.114, "b": 0.123, "c": 0.144}, "F": {"a": 0.155, "b": 0.167, "c": 0.177}}}, "structure": {"cell": {"a": 7.064, "b": 10.792, "c": 6.656}, "sites": [["Zn", "4c", 0.25, 0.25, 0.25], ["As", "4a", 0, 0, 0], ["F", "4e", 0, 0.25, 0.3457], ["F", "8h", 0, 0.0249, 0.7475], ["F", "16j", 0.1768, 0.1141, 0.0288]], "relaxed_in": "r²SCAN", "starting_structure": "a guess, made by putting other elements into another crystal's structure, and relaxing or resizing it with learned potentials"}, "ground_state": {"method": "r²SCAN", "program": "dft", "energy_above_hull_meV_per_atom": 1, "magnetic_order": "none"}, "notes_on_the_results": {"notes": ["The zone's boundary is listed only where a wave doubles the cell. The softest mode there has 49% of its kinetic energy on F, 33% on Zn and 18% on As."]}, "run_times": {"this_property": ["r²SCAN single point, 21 runs (18 atoms, 4×4×4 k-mesh): 14 to 31 s each on 4 vCPUs (AMD EPYC), summing to 9.6 min.", "r²SCAN single point, 55 runs (36 atoms, 32 k-points): 15 to 22 s each on 16 vCPUs, summing to 16 min.", "r²SCAN DFPT permittivity and Born charges with their ground state (18 atoms, 48 k-points, further k-points of its own for the field's response): 17 s on 16 vCPUs (AMD EPYC).", "phonopy, phonon spectrum and thermal properties from given force constants (18 atoms): 26 s on 4 vCPUs (Intel Xeon).", "phonopy, phonon density of states from given force constants (18 atoms): 12 s on 4 vCPUs (Intel Xeon).", "phonopy, phonon dispersion from given force constants (18 atoms): 1 s on 4 vCPUs (Intel Xeon).", "Together these used 5.1 vCPU-hours."]}}